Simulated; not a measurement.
{"property": "local vibrational modes of a defect", "host": "4H-SiC", "formula": "SiC", "defect": "C on a site of Si paired with an interstitial H", "symbol": "C_Si–H_i", "charge": "0", "space_group_of_the_host": "P6_3mc", "series": ["Local modes of an interstitial H paired with another defect, in 4H-SiC", "Local modes of C_Si–H_i in 4H-SiC, by charge", "Local modes of C_Si–H_i(0) across hosts"], "method": "Every value is calculated by DFT, and not measured, in the plane-wave PAW program VASP 6.6.1, and is in the meta-GGA r²SCAN unless it's under another method's name. The cell has 96 sites, on the lattice of r²SCAN in our DFT code, with one mean-value k-point, a cutoff of 500 eV and the PAW files C_GW_new, H_GW and Si. Each run began with a rough one in PBEsol. The form and spin that it starts from were the lowest at this charge in HSE06, in a search of many sites, shapes and spins in our DFT code, on an earlier build, in which this charge is stable for some Fermi levels. That leaves out states whose carrier spreads into the host's bands. Such a search misses a lower form in about 4% of cases. r²SCAN relaxed that start, and moved each light atom (H#2 and C#1) by ±0.02 Å along three axes. The other force constants began as the perfect supercell's in r²SCAN, with guessed springs for new bonds. Those that a local mode needs were then calculated, by further moves along it, until at least 95% of it lay along calculated moves. That analysis is by our own code. To compare methods, the screened hybrid HSE06 and the GGAs PBEsol and RPBE were each set to relax the defect in that cell, and to move it there along the highest of those modes, up to three (only the highest of a degenerate set), allowing for a small change in their shape. All keep that one lattice. Each method's own would change its values. A stretch's anharmonic levels solve Schrödinger's equation on r²SCAN's curve along that mode alone. That leaves out its coupling to bends, rotation and the neighbours' own motion, which matters most for H between two atoms or in a strong hydrogen bond. There is no dispersion term, spin–orbit coupling, temperature or zero-point expansion of the lattice.", "lab_check": "For modes of H, r²SCAN passed a check against 43 measured lines, mostly stretches, in Si, Ge, III–V and II–VI compounds and oxides. Taking the anharmonic fundamental where one is given, it was 3.3% off on average and 12% at worst, and its changes between defects in one host were 15% off, with the right sign in all 61 that were over 3%. Ten of those stretches have only a harmonic value, which was 5% too high on average. With the same anharmonic shifts, HSE06 was about 4% off (mostly too high), PBEsol 6% (mostly too low) and RPBE 3%. For modes of heavier atoms, r²SCAN passed a check against 45 measured lines in semiconductors, with none in an oxide. It found no mode for one. Its harmonic values of the rest were 2.0% off on average and 9% at worst, and its changes between defects in one host were 8% off, with the right sign in 269 of the 270 that were over 3%. HSE06 was about 2% off, and PBEsol and RPBE 3 to 4% too low. Over both H and heavier atoms, 45 isotope shifts were 4.6% off. Most of the measured lines were read in abstracts, reviews and tables, and no mode in a gap of the host's bands was among them.", "known_error": "In 95 defects in oxides, nitrides and other crystals with wide gaps, a cell of about twice this size changed local modes by 0.5% on average and 2.6% at most, but for one that relaxed otherwise. A 2×2×2 k-mesh changed those of about 120 defects by 0.2% on average and 3% at most. Harder PAW files at 950 eV changed 115 defects' modes by 0.5% on average and 7% at most. Moving every atom changed three defects' by at most 0.2%. A mode near a band's edge can count as local in one cell and not in another, and one can be missed if it's weakly localised, above all in a gap, or if it lies mostly on a displaced neighbour. Under 1,000 cm⁻¹ HSE06's values, which come from its forces, are now and then rough. ", "definitions": "A local mode here lies outside the perfect crystal's phonon bands (over 1% above their top, or in a gap and 2.5% clear of them), and has at least 30% of its kinetic energy on the light atoms and their neighbours. The defect's other atoms may have modes of their own, which are given apart, and only where they were calculated and lie over 2% above the bands. The point group is that of the atoms within about 3 Å of the defect, to 0.05 Å. Modes that it makes degenerate are given as one, at their mean, since the cell's shape and its k-points can split them, and can lower the point group too. Wavenumbers are harmonic unless they're called anharmonic, and are for each element's commonest isotope. Whether a mode shows in infrared absorption or Raman scattering isn't calculated. A light atom's force constants and own wavenumbers are with every other atom held, along its three principal axes, and aren't lines of a spectrum. Its quartiles are those of the wavenumbers among which its kinetic energy along that axis is shared once all atoms move. Inside the host's bands these are rough, since they rest mostly on the perfect crystal's force constants, and are no sharp lines. A small v is a vacancy.", "structure_in_r²SCAN": {"shape": "One C lies 0.58 Å from a 4-fold site of Si, with 3 C at 1.58 Å and 1 H at 1.62 Å. One H lies between the sites, with 1 C at 1.10 Å. Those two atoms are 1.62 Å apart.", "point_group": "Cs", "atoms_Å": {"C#1": "0.000 0.000 0.000", "H#2": "0.003 1.528 -0.541", "C#3": "0.002 2.568 -0.896", "C#4": "0.001 0.417 1.522", "C#5": "-1.367 -0.336 -0.719", "C#6": "1.368 -0.336 -0.718", "Si#7": "0.003 2.391 -2.737", "Si#8": "-1.559 3.281 -0.209", "Si#9": "1.561 3.282 -0.209"}, "largest_force_left_eV/Å": 0.004}, "electrons_in_r²SCAN": {"net_spin_μB": 1, "moments_in_the_atoms'_spheres_μB": {"C#1": 0.4, "C#3": 0.05}, "least_gap_within_one_spin_at_the_k_point_eV": 1.87, "energies_of_other_net_spins_above_it_unrelaxed_eV": {"3 μB": 3.09}}, "top_of_the_host's_phonon_bands_in_r²SCAN": "956 cm⁻¹, from the force constants of a perfect cell of 160 sites. Those lack the long-range field of the longest longitudinal optical waves, which may lie higher, or in a gap. Without that field a gap among the optical bands can also close, and a mode in it then isn't listed.", "local_modes": [{"r²SCAN_wavenumber_cm⁻¹": 2815, "degeneracy": 1, "lies": "194% above the host's phonon bands", "motion": "It mainly stretches C#3–H#2.", "shares_of_its_kinetic_energy": {"H#2": 0.93, "C#3": 0.07}, "moves_for_a_longest_of_1": {"H#2": "0.00 -0.95 0.32", "C#3": "0.00 0.08 -0.03"}, "changes_of_bonds_with_those_moves": {"H#2–C#3": 1.08, "C#1–H#2": -0.99}, "direction_of_H#2's_move": "71° from the c axis", "isotopes_in_r²SCAN": [{"change": "D in place of H at H#2", "wavenumber_cm⁻¹": 2064, "shift_cm⁻¹": -750.5, "ratio_of_H's_to_D's": 1.364}, {"change": "¹³C in place of ¹²C at C#3", "wavenumber_cm⁻¹": 2807, "shift_cm⁻¹": -7.5}], "anharmonic_in_r²SCAN": {"fundamental_cm⁻¹": "not given, as the stretch pulls on the neighbours too hard for one coordinate to describe it, which makes its harmonic value rough too", "change_in_C#3–H#2_in_Å_and_energy_in_eV": ["-0.289 2.277", "-0.144 0.398", "0.000 0.000", "0.144 0.198", "0.289 0.543", "0.433 0.842", "0.577 1.141", "0.722 1.768"]}, "by_method_cm⁻¹": {"r²SCAN": 2815, "HSE06": 2892, "PBEsol": 2670, "RPBE": 2743}, "methods'_range_as_%_of_their_mean": 8.0}, {"r²SCAN_wavenumber_cm⁻¹": 1023, "degeneracy": 1, "lies": "7% above the host's phonon bands", "motion": "H#2 moves across its bond to C#3: a bend, or wag.", "shares_of_its_kinetic_energy": {"H#2": 0.65, "C#3": 0.23, "C#1": 0.02}, "moves_for_a_longest_of_1": {"C#1": "-0.01 -0.02 -0.05", "H#2": "-0.14 -0.32 -0.94", "C#3": "0.03 0.06 0.16"}, "direction_of_H#2's_move": "20° from the c axis", "isotopes_in_r²SCAN": [{"change": "D in place of H at H#2", "no_value": "It then mixes with other modes, or no longer counts as local."}, {"change": "¹³C in place of ¹²C at C#1", "wavenumber_cm⁻¹": 1023, "shift_cm⁻¹": -0.7}, {"change": "¹³C in place of ¹²C at C#3", "wavenumber_cm⁻¹": 1015, "shift_cm⁻¹": -8.4}], "by_method_cm⁻¹": {"r²SCAN": 1023, "HSE06": 1016, "PBEsol": 980, "RPBE": 990}, "methods'_range_as_%_of_their_mean": 4.4}, {"r²SCAN_wavenumber_cm⁻¹": 1015, "degeneracy": 1, "lies": "6% above the host's phonon bands", "motion": "H#2 moves across its bond to C#3: a bend, or wag.", "shares_of_its_kinetic_energy": {"H#2": 0.59, "C#3": 0.28, "C#1": 0.03}, "moves_for_a_longest_of_1": {"C#1": "-0.06 0.00 0.01", "H#2": "-0.99 0.05 0.15", "C#3": "0.20 -0.01 -0.02"}, "direction_of_H#2's_move": "81° from the c axis", "isotopes_in_r²SCAN": [{"change": "D in place of H at H#2", "no_value": "It then mixes with other modes, or no longer counts as local."}, {"change": "¹³C in place of ¹²C at C#1", "wavenumber_cm⁻¹": 1014, "shift_cm⁻¹": -0.9}, {"change": "¹³C in place of ¹²C at C#3", "wavenumber_cm⁻¹": 1005, "shift_cm⁻¹": -9.9}], "by_method_cm⁻¹": {"r²SCAN": 1015, "HSE06": 1012, "PBEsol": 973, "RPBE": 992}, "methods'_range_as_%_of_their_mean": 4.2}, {"r²SCAN_wavenumber_cm⁻¹": 695, "degeneracy": 1, "lies": "in the gap between the host's phonon bands, from 627 to 740 cm⁻¹", "motion": "It's mostly a motion of other atoms, with under a tenth of its kinetic energy on H#2 and C#1.", "shares_of_its_kinetic_energy": {"C#4": 0.57, "C#1": 0.05, "C#6": 0.04, "C#5": 0.03}, "moves_for_a_longest_of_1": {"C#1": "0.00 -0.29 -0.07", "H#2": "0.01 0.08 -0.27", "C#3": "0.00 0.11 -0.10", "C#4": "0.02 1.00 -0.09", "C#5": "-0.13 -0.16 -0.09", "C#6": "0.11 -0.19 -0.17", "Si#7": "0.00 -0.05 0.04"}, "changes_of_bonds_with_those_moves": {"C#1–C#4": 0.32, "C#1–C#6": 0.11, "C#1–H#2": 0.42}, "isotopes_in_r²SCAN": [{"change": "¹³C in place of ¹²C at C#1", "wavenumber_cm⁻¹": 694, "shift_cm⁻¹": -1.4}, {"change": "¹³C in place of ¹²C at C#4", "wavenumber_cm⁻¹": 680, "shift_cm⁻¹": -14.9}]}, {"r²SCAN_wavenumber_cm⁻¹": 674, "degeneracy": 1, "lies": "in the gap between the host's phonon bands, from 627 to 740 cm⁻¹", "motion": "It's mostly a motion of other atoms, with under a tenth of its kinetic energy on H#2 and C#1.", "shares_of_its_kinetic_energy": {"C#3": 0.47, "Si#8": 0.07, "Si#9": 0.07, "Si#7": 0.06, "H#2": 0.04, "C#1": 0.03}, "moves_for_a_longest_of_1": {"C#1": "0.00 -0.20 0.13", "H#2": "0.01 0.92 -0.27", "C#3": "0.00 0.94 -0.33", "C#4": "-0.01 -0.17 -0.04", "C#5": "0.06 0.04 0.05", "C#6": "-0.06 0.05 0.08", "Si#7": "0.00 -0.11 0.21", "Si#8": "0.16 -0.19 0.00", "Si#9": "-0.16 -0.19 0.00"}, "changes_of_bonds_with_those_moves": {"C#1–C#4": -0.16, "C#1–H#2": 1.19}, "isotopes_in_r²SCAN": [{"change": "D in place of H at H#2", "wavenumber_cm⁻¹": 662, "shift_cm⁻¹": -12.0, "ratio_of_H's_to_D's": 1.018}, {"change": "¹³C in place of ¹²C at C#1", "wavenumber_cm⁻¹": 674, "shift_cm⁻¹": -0.7}, {"change": "¹³C in place of ¹²C at C#3", "wavenumber_cm⁻¹": 662, "shift_cm⁻¹": -12.3}]}], "light_atoms_in_r²SCAN": [{"atom": "H#2", "neighbours_Å": {"C#3": 1.099}, "principal_axes": [{"axis": "0.00 0.95 -0.32", "force_constant_eV/Å²": 27.4, "own_wavenumber_cm⁻¹": 2717, "quartiles_cm⁻¹": [2810, 2810, 2810]}, {"axis": "-0.03 -0.32 -0.95", "force_constant_eV/Å²": 3.35, "own_wavenumber_cm⁻¹": 951, "quartiles_cm⁻¹": [860, 1020, 1020]}, {"axis": "1.00 -0.01 -0.02", "force_constant_eV/Å²": 3.21, "own_wavenumber_cm⁻¹": 930, "quartiles_cm⁻¹": [840, 1020, 1020]}], "harmonic_zero_point_energy_saved_by_D_meV": 81}, {"atom": "C#1", "neighbours_Å": {"C#4": 1.578, "C#5": 1.58, "C#6": 1.581, "H#2": 1.621}, "principal_axes": [{"axis": "0.99 0.05 0.13", "force_constant_eV/Å²": 26.4, "own_wavenumber_cm⁻¹": 773, "quartiles_cm⁻¹": [580, 840, 940]}, {"axis": "-0.14 0.32 0.94", "force_constant_eV/Å²": 26.0, "own_wavenumber_cm⁻¹": 768, "quartiles_cm⁻¹": [570, 850, 930]}, {"axis": "0.01 -0.94 0.33", "force_constant_eV/Å²": 11.4, "own_wavenumber_cm⁻¹": 507, "quartiles_cm⁻¹": [430, 480, 520]}]}], "bonds_by_method_Å": {"H#2–C#3": {"r²SCAN": 1.099, "HSE06": 1.096, "PBEsol": 1.118, "RPBE": 1.106}, "mean from C#1 to C#4, C#5 and C#6": {"r²SCAN": 1.58, "HSE06": 1.571, "PBEsol": 1.561, "RPBE": 1.57}}, "host_crystal": {"primitive_cell_Å": ["3.0779 0.0000 0.0000", "-1.5390 2.6655 0.0000", "0.0000 0.0000 10.0772"], "supercell_matrices": {"96 sites": [[4, 2, 0], [-2, 2, 0], [1, 2, 1]]}}, "run_times": ["r²SCAN relaxation, force constants and local modes, in VASP, in the small cell (97 atoms): 7,922 s on 16 vCPUs (AMD EPYC).", "HSE06 relaxation and displacements, in VASP, in the small cell (97 atoms): 2,249 s on 32 vCPUs (AMD EPYC).", "PBEsol relaxation and displacements, in VASP, in the small cell (97 atoms): 718 s on 16 vCPUs (AMD EPYC).", "RPBE relaxation and displacements, in VASP, in the small cell (97 atoms): 659 s on 16 vCPUs (AMD EPYC).", "r²SCAN single point at another spin, in VASP, in the small cell (97 atoms): 123 s on 16 vCPUs (AMD EPYC)."]}